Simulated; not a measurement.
{"property": "how strain changes a point defect's energies", "host": "silicon", "formula": "Si", "defect": "B on a site of Si paired with Se on a site of Si", "symbol": "B_Si–Se_Si", "method": "Plane-wave PAW DFT, in a supercell of 256 sites with one k-point away from Γ, Gaussian smearing of 0.01 eV and no symmetry, at 0 K and without vibrations, dispersion or spin–orbit coupling. Each charge starts from its own lowest site, structure and spin, which a search of many sites, rebonded shapes and random moves had found in r²SCAN and HSE06, without strain and with an older build. HSE06 relaxed the atoms to 0.005 eV/Å without strain, and to 0.01 at each strain of the series. DD-r²SCAN and r²SCAN each moved the atoms again, without strain. Each method has its own lattice and elastic constants, and its cutoff's middle is 390 eV in HSE06, 450 eV in DD-r²SCAN and 450 eV in r²SCAN. DD-r²SCAN is a dielectric-dependent global hybrid on r²SCAN, whose 8.5% of exact exchange is the inverse of r²SCAN's optical permittivity. G₀W₀ gives only the slope of the host's gap, on r²SCAN's orbitals and lattice and among 6×6×6 k-points, and warned that its gap or screening isn't converged. Each relaxed cell was searched for lower electronic states, with an open shell's net spin held. A strained one starts from the unstrained structure and magnetic order, so another form may come lower under strain. Dipoles come from the stress less the perfect supercell's, averaged over the defect's own symmetry. Charged formation energies have Kumagai and Oba's correction, with r²SCAN's static permittivity and its slope in the strain. Their dipoles take the band edge's own slope, in place of the program's estimated offset.", "known_error": "Against measurements, and as a share of their mean size, HSE06 missed the volumes of 12 dopants in Si, Ge, GaAs and diamond by 20% on average, the pressure shifts of 16 levels in Si, Ge, GaAs and InP by 19%, and the traceless dipoles of 6 defects in Si and diamond by 26%, with every clear sign right. Most of those levels' shifts are largely the band's own. No other host was checked, and so no oxide or nitride.", "definitions": "Strain and stress are positive in tension. The conventional cell's a lies along x and its b in the plane of x and y, and tensors are listed as xx, yy, zz, yz, xz and xy. The elastic dipole is minus the formation energy's slope in the strain, with the atoms' chemical potentials fixed. The relaxation volume is that energy's slope in the pressure, where 1 Å³ is 6.24 meV/GPa. It's the crystal's change of volume at a fixed number of sites. An atom's listed neighbours are only its nearest, and may leave out bonds that are over about a tenth longer. A charged defect's values depend on where its electrons go, and have the Fermi level tied to the valence band's top unless they name the conduction band. Where a strain splits either edge, dipoles and slopes take its mean, while the series takes the highest valence state and the lowest conduction one. Under biaxial strain the crystal is a film on the named plane with a free face, and under uniaxial stress a bar along the named direction with free sides, both by linear elasticity. Slopes are for the printed orientation under each equivalent plane or direction. The series takes at each sign the one that lowers the energy most, as if the defect could turn. Each charge is oriented and turned by itself, so the difference of two charges' printed slopes needn't be a level's.", "notes": [], "host_crystal": {"space_group": "Fd-3m", "a_b_c_Å": {"HSE06": [5.439, 5.439, 5.439], "DD-r²SCAN": [5.438, 5.438, 5.438], "r²SCAN": [5.444, 5.444, 5.444]}, "volume_per_atom_Å3": {"HSE06": 20.11, "DD-r²SCAN": 20.1, "r²SCAN": 20.17}, "bulk_modulus_GPa": {"HSE06": 98, "DD-r²SCAN": 99, "r²SCAN": 97}, "elastic_constants_in_HSE06_GPa": {"C11": 169, "C12": 63, "C44": 81}, "band_gap_eV": {"HSE06": 1.14, "DD-r²SCAN": 1.13, "r²SCAN": 0.77}, "gap_under_pressure_meV_per_GPa": {"HSE06": -17.8, "DD-r²SCAN": -17.0, "r²SCAN": -17.7, "G₀W₀": -15.4}, "dipole_to_add_per_unit_charge_for_the_conduction_band_in_HSE06_eV": [-1.7, -1.7, -1.7, 0.0, 0.0, 0.0]}, "states": [{"charge": 1, "net_spin_μB": 0, "structure_in_HSE06": {"point_group_within_0.04_Å": "3m", "in_words": "One Se has 1 B at 2.38 Å and 3 Si at 2.50 Å, and lies 0.16 Å from a site of Si, which in the perfect crystal has 4 neighbours at a mean 2.35 Å. One B has 3 Si at 2.08 Å and 1 Se at 2.38 Å, and lies 0.18 Å from a site of Si, which in the perfect crystal has 4 neighbours at a mean 2.35 Å.", "nearest_atoms_Å": ["B -0.69 0.69 0.69", "Se 0.69 -0.69 -0.69", "Si 0.64 1.82 1.82", "Si -1.82 1.82 -0.64", "Si -1.82 -0.64 1.82", "Si -0.64 -2.18 -2.18", "Si 2.18 0.64 -2.18", "Si 2.18 -2.18 0.64"]}, "Bader_charges_and_volumes_in_HSE06": "Se -0.94 e and 28.1 Å³; B -1.33 e and 17.7 Å³", "elastic_dipole_eV": {"HSE06": [-6.9, -6.9, -6.9, 1.0, -1.0, -1.0], "DD-r²SCAN": [-6.3, -6.3, -6.3, 1.3, -1.3, -1.3], "r²SCAN": [-6.0, -6.0, -6.0, 1.3, -1.3, -1.3]}, "relaxation_volume_Å3": {"HSE06": -11.3, "DD-r²SCAN": -10.2, "r²SCAN": -10.0}, "relaxation_volume_with_the_Fermi_level_at_the_conduction_band_Å3": {"HSE06": -14.1, "DD-r²SCAN": -13.0, "r²SCAN": -12.8}, "slopes_of_the_formation_energy": {"meV_per_%_of_biaxial_strain": {"(0 0 1), (0 1 0), (1 0 0)": {"HSE06": 87, "DD-r²SCAN": 80, "r²SCAN": 77}}, "meV_per_%_of_strain_under_uniaxial_stress": {"[1 1 0], [1 0 1], [0 1 -1]": {"HSE06": 51, "DD-r²SCAN": 52, "r²SCAN": 50}, "[1 -1 0], [1 0 -1], [0 1 1]": {"HSE06": 30, "DD-r²SCAN": 23, "r²SCAN": 22}}}}, {"charge": 0, "net_spin_μB": 1, "structure_in_HSE06": {"point_group_within_0.04_Å": "3m", "in_words": "One Se has 1 B at 2.36 Å and 3 Si at 2.53 Å, and lies 0.19 Å from a site of Si, which in the perfect crystal has 4 neighbours at a mean 2.35 Å. One B has 3 Si at 2.07 Å and 1 Se at 2.36 Å, and lies 0.19 Å from a site of Si, which in the perfect crystal has 4 neighbours at a mean 2.35 Å.", "nearest_atoms_Å": ["B -0.68 0.68 0.68", "Se 0.68 -0.68 -0.68", "Si 0.64 1.81 1.81", "Si -1.81 1.81 -0.64", "Si -1.81 -0.64 1.81", "Si -0.65 -2.20 -2.20", "Si 2.20 0.65 -2.20", "Si 2.20 -2.20 0.65"]}, "Bader_charges_and_volumes_in_HSE06": "Se -0.80 e and 27.5 Å³; B -1.38 e and 17.6 Å³", "elastic_dipole_eV": {"HSE06": [-7.3, -7.3, -7.3, 0.8, -0.8, -0.8], "DD-r²SCAN": [-6.8, -6.8, -6.8, 1.2, -1.2, -1.2], "r²SCAN": [-6.5, -6.5, -6.5, 1.3, -1.3, -1.3]}, "relaxation_volume_Å3": {"HSE06": -12.0, "DD-r²SCAN": -11.0, "r²SCAN": -10.8}, "slopes_of_the_formation_energy": {"meV_per_%_of_biaxial_strain": {"(0 0 1), (0 1 0), (1 0 0)": {"HSE06": 92, "DD-r²SCAN": 86, "r²SCAN": 83}}, "meV_per_%_of_strain_under_uniaxial_stress": {"[1 1 0], [1 0 1], [0 1 -1]": {"HSE06": 51, "DD-r²SCAN": 53, "r²SCAN": 53}, "[1 -1 0], [1 0 -1], [0 1 1]": {"HSE06": 35, "DD-r²SCAN": 28, "r²SCAN": 25}}}}], "levels": [{"transition": "(+1/0)", "above_the_valence_band_eV": {"HSE06": 0.86, "DD-r²SCAN": 0.77, "r²SCAN": 0.52}, "growth_of_its_distance_from_the_valence_band_meV_per_GPa": {"HSE06": -4, "DD-r²SCAN": -5, "r²SCAN": -5}, "growth_of_its_distance_from_the_conduction_band_meV_per_GPa": {"HSE06": -13, "DD-r²SCAN": -12, "r²SCAN": -13}}], "agreement_of_the_methods": "Each of the defect's volumes and slopes has 3 methods. Of the 11 that aren't close to zero, they agree on every sign, and their range is a median 10% of the largest size. They agree on the order of the charges' volumes.", "series_in_HSE06": {"hydrostatic_pressure": {"volume_change_%": [-1.5, 0.0, 1.5], "pressure_GPa": [1.52, 0.0, -1.42], "band_gap_eV": [1.109, 1.136, 1.162], "charge_+1": {"change_in_formation_energy_meV": [-108, 0, 97], "the_same_at_the_conduction_band_meV": [-135, 0, 123], "mean_distance_from_Se_to_its_1_nearest_B_Å": [2.316, 2.377, 2.496], "mean_distance_from_B_to_its_3_nearest_Si_Å": [2.07, 2.078, 2.082]}, "charge_0": {"change_in_formation_energy_meV": [-115, 0, 104], "mean_distance_from_Se_to_its_1_nearest_B_Å": [2.312, 2.356, 2.424], "mean_distance_from_B_to_its_3_nearest_Si_Å": [2.058, 2.066, 2.073]}, "(+1/0)_above_the_valence_band_eV": [0.85, 0.857, 0.865]}, "biaxial_strain_on_(0 0 1)_unless_another_is_named": {"strain_%": [-2.0, -1.0, 0.0, 1.0, 2.0], "stress_GPa": [-3.92, -1.9, 0.0, 1.8, 3.49], "volume_change_per_unit_strain": 1.26, "band_gap_eV": [0.89, 1.015, 1.136, 0.965, 0.799], "rise_of_the_valence_top_beyond_its_mean_slope_meV": [97, 46, 0, 86, 169], "what_spin–orbit_coupling_would_add_to_that_rise_meV": [0, 0, 0, -14, -16], "charge_+1": {"change_in_formation_energy_meV": [-96, -46, 0, 166, 312], "the_same_at_the_conduction_band_meV": [-342, -167, 0, -5, -25], "mean_distance_from_Se_to_its_1_nearest_B_Å": [2.283, 2.325, 2.377, 2.478, 2.694], "mean_distance_from_B_to_its_3_nearest_Si_Å": [2.064, 2.072, 2.078, 2.081, 2.077]}, "charge_0": {"change_in_formation_energy_meV": [-225, -102, 0, 82, 141], "mean_distance_from_Se_to_its_1_nearest_B_Å": [2.279, 2.314, 2.356, 2.409, 2.641], "mean_distance_from_B_to_its_3_nearest_Si_Å": [2.052, 2.059, 2.066, 2.072, 2.064]}, "(+1/0)_above_the_valence_band_eV": [0.729, 0.801, 0.857, 0.773, 0.687]}, "uniaxial_stress_along_[1 1 0]_unless_another_is_named": {"strain_%": [-1.0, 0.0, 1.0], "stress_GPa": [-1.76, 0.0, 1.7], "volume_change_per_unit_strain": 0.59, "band_gap_eV": [1.027, 1.136, 1.048], "rise_of_the_valence_top_beyond_its_mean_slope_meV": [74, 0, 40], "what_spin–orbit_coupling_would_add_to_that_rise_meV": [-13, 0, -5], "charge_+1": {"direction": ["[1 1 0]", null, "[1 -1 0]"], "change_in_formation_energy_meV": [22, 0, 64], "the_same_at_the_conduction_band_meV": [-87, 0, -24], "mean_distance_from_Se_to_its_1_nearest_B_Å": [2.391, 2.377, 2.502], "mean_distance_from_B_to_its_3_nearest_Si_Å": [2.071, 2.078, 2.072]}, "charge_0": {"direction": ["[1 1 0]", null, "[1 -1 0]"], "change_in_formation_energy_meV": [-59, 0, 24], "mean_distance_from_Se_to_its_1_nearest_B_Å": [2.369, 2.356, 2.437], "mean_distance_from_B_to_its_3_nearest_Si_Å": [2.058, 2.066, 2.061]}, "(+1/0)_above_the_valence_band_eV": [0.777, 0.857, 0.817]}}, "run_times": ["HSE06 relaxation and search for lower states of the perfect supercell, in the DFT code (256 atoms): 30 s on one H200.", "HSE06 relaxation and search for lower states, in the DFT code, 2 runs (256 atoms): 46 to 58 s each on one H100.", "HSE06 relaxations and searches for lower states under strain of the perfect supercell, in the DFT code, 2 runs (256 atoms): 59 to 105 s each on one H100.", "HSE06 relaxations and searches for lower states under strain of the perfect supercell, in the DFT code, 2 runs (256 atoms): 61 to 65 s each on one H200.", "HSE06 relaxations and searches for lower states under strain, in the DFT code, 2 runs (256 atoms): 297 to 335 s each on one H100.", "DD-r²SCAN relaxation and search for lower states of the perfect supercell, in the DFT code (256 atoms): 47 s on one H200.", "DD-r²SCAN relaxation and search for lower states, in the DFT code, 2 runs (256 atoms): 67 to 87 s each on one H100.", "r²SCAN relaxation and search for lower states of the perfect supercell, in the DFT code (256 atoms): 158 s on 16 vCPUs (AMD EPYC).", "r²SCAN relaxation and search for lower states, in the DFT code, 2 runs (256 atoms): 385 to 829 s each on 16 vCPUs (Intel Xeon)."]}